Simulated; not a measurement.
{"series": "Ordered monolayers: R = 11-aminoundecyl; bare anatase TiO₂(101); 5.17 molecules per nm²", "what_changes": "the head", "about": "These values are gathered from the members' own records, and the series may have further members that aren't given here. A pair of members is compared in the methods that have both. The methods disagree on it if two put it in opposite orders, each by more than any stated margin, and it's otherwise too close to tell if one is within that margin. Signs are counted likewise. A percentage is null where the mean size is within the margin. Agreement between methods doesn't show that they're right.", "quantities": [{"quantity": "the energy of the equation, per molecule, in eV", "methods_and_checks": ["Plane-wave PAW DFT in VASP 6.6.1, at 0 K with no vibrations. rev-vdW-DF2 relaxed the structures, and r²SCAN+rVV10, optB88-vdW and BEEF-vdW are single points on those. These calculations missed our marks against measured monolayers, as their changes of work function are off by 69 to 87%, mostly too negative, and their energies are unchecked. A second, harder search of 55 random layers found a packing over 0.1 eV lower for 3 of them, by up to 0.3 eV (16%). It moved their changes of work function, which depend strongly on the packing, by about 0.14 eV (12%) on average, and by up to 1.6 eV."], "members": [{"member": "R–COOH → RCOO* + H*", "rev-vdW-DF2": -2.17, "r²SCAN+rVV10": -2.34, "optB88-vdW": -2.72, "BEEF-vdW": -1.47}, {"member": "R–PO(OH)₂ → RPO₃H* + H*", "note": "Protons moved as it relaxed. In each cell the molecules have given 1 to the face, where by the equation they give 2. The values are of the relaxed structure.", "rev-vdW-DF2": -2.84, "r²SCAN+rVV10": -3.07, "optB88-vdW": -3.4, "BEEF-vdW": -1.99}, {"member": "R–SH → RS* + H*", "note": "Protons moved as it relaxed. In each cell the molecules have given 1 to the face, where by the equation they give 2. The values are of the relaxed structure.", "rev-vdW-DF2": -1.72, "r²SCAN+rVV10": -1.85, "optB88-vdW": -2.2, "BEEF-vdW": -1.02}], "agreement": {"margin": 0.1, "all methods": {"on_each_member's_sign": {"agree": 3, "disagree": 0}, "on_each_pair's_order": {"agree": 3, "disagree": 0}}, "r²SCAN+rVV10 against rev-vdW-DF2": {"on_each_member's_sign": {"agree": 3, "disagree": 0}, "on_each_pair's_order": {"agree": 3, "disagree": 0}, "mean_difference": -0.177, "mean_absolute_difference_as_percent_of_the_mean_size": 7.9, "mean_absolute_difference_in_changes_between_members_as_percent_of_their_mean_size": 8.9}, "optB88-vdW against rev-vdW-DF2": {"on_each_member's_sign": {"agree": 3, "disagree": 0}, "on_each_pair's_order": {"agree": 3, "disagree": 0}, "mean_difference": -0.53, "mean_absolute_difference_as_percent_of_the_mean_size": 23.6, "mean_absolute_difference_in_changes_between_members_as_percent_of_their_mean_size": 7.1}, "BEEF-vdW against rev-vdW-DF2": {"on_each_member's_sign": {"agree": 3, "disagree": 0}, "on_each_pair's_order": {"agree": 3, "disagree": 0}, "mean_difference": 0.75, "mean_absolute_difference_as_percent_of_the_mean_size": 33.4, "mean_absolute_difference_in_changes_between_members_as_percent_of_their_mean_size": 13.4}}}, {"quantity": "the change of work function, in eV", "methods_and_checks": ["Plane-wave PAW DFT in VASP 6.6.1, at 0 K with no vibrations. rev-vdW-DF2 relaxed the structures, and r²SCAN+rVV10, optB88-vdW and BEEF-vdW are single points on those. These calculations missed our marks against measured monolayers, as their changes of work function are off by 69 to 87%, mostly too negative, and their energies are unchecked. A second, harder search of 55 random layers found a packing over 0.1 eV lower for 3 of them, by up to 0.3 eV (16%). It moved their changes of work function, which depend strongly on the packing, by about 0.14 eV (12%) on average, and by up to 1.6 eV."], "members": [{"member": "R–COOH → RCOO* + H*", "rev-vdW-DF2": -0.45, "r²SCAN+rVV10": -0.39, "optB88-vdW": -0.43, "BEEF-vdW": -0.34}, {"member": "R–PO(OH)₂ → RPO₃H* + H*", "note": "Protons moved as it relaxed. In each cell the molecules have given 1 to the face, where by the equation they give 2. The values are of the relaxed structure.", "rev-vdW-DF2": -1.82, "r²SCAN+rVV10": -1.82, "optB88-vdW": -1.82, "BEEF-vdW": -1.76}, {"member": "R–SH → RS* + H*", "note": "Protons moved as it relaxed. In each cell the molecules have given 1 to the face, where by the equation they give 2. The values are of the relaxed structure.", "rev-vdW-DF2": -1.21, "r²SCAN+rVV10": -1.19, "optB88-vdW": -1.2, "BEEF-vdW": -1.15}], "agreement": {"margin": 0.3, "all methods": {"on_each_member's_sign": {"agree": 3, "disagree": 0}, "on_each_pair's_order": {"agree": 3, "disagree": 0}}, "r²SCAN+rVV10 against rev-vdW-DF2": {"on_each_member's_sign": {"agree": 3, "disagree": 0}, "on_each_pair's_order": {"agree": 3, "disagree": 0}, "mean_difference": 0.0267, "mean_absolute_difference_as_percent_of_the_mean_size": 2.3, "mean_absolute_difference_in_changes_between_members_as_percent_of_their_mean_size": 4.4}, "optB88-vdW against rev-vdW-DF2": {"on_each_member's_sign": {"agree": 3, "disagree": 0}, "on_each_pair's_order": {"agree": 3, "disagree": 0}, "mean_difference": 0.01, "mean_absolute_difference_as_percent_of_the_mean_size": 0.9, "mean_absolute_difference_in_changes_between_members_as_percent_of_their_mean_size": 1.5}, "BEEF-vdW against rev-vdW-DF2": {"on_each_member's_sign": {"agree": 3, "disagree": 0}, "on_each_pair's_order": {"agree": 3, "disagree": 0}, "mean_difference": 0.0767, "mean_absolute_difference_as_percent_of_the_mean_size": 6.6, "mean_absolute_difference_in_changes_between_members_as_percent_of_their_mean_size": 3.6}}}]}